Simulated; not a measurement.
{"material": "I-42m Ag₂BaGeS₄(001) on Fm-3m GeTe(100)", "family": "junctions of semiconductors and insulators", "design": {"substrate": "GeTe Fm-3m", "film": "Ag2BaGeS4", "fit": 1}, "method": "One abrupt interface between two stoichiometric slabs in vacuum, at 0 K, with the film strained to the substrate. Indices are on the axes of each space group's standard setting. Each crystal was relaxed beforehand in r²SCAN+rVV10 in VASP. The learned potential PET-MAD ranked its faces and endings, and with D3 chose the arrangement, and but for magnetic metals and some other magnets set the film's thinning and inner displacements and each slab's far face, which DFT holds as they are. r²SCAN+rVV10 in our DFT code (PAW, 480 eV, dipole correction) relaxed up to 6 Å on each side of the interface, and the same atoms of each slab alone, for up to three pairs of endings. The values are those of the pair with the highest work of separation less the cost of its two cuts, which is the potential's less what the bare slabs gain in DFT. Band edges are those of the unstrained bulk crystals in HSE06, plus any spin–orbit shift from r²SCAN in VASP, lined up by the atoms' potentials in each slab's middle, and followed to the interface along any field there.", "check_against_measurements": {"summary": "The valence offsets were compared with published measurements on 103 pairs, whatever face was measured, and the conduction offsets on 40, many of them derived from measured gaps. They were 0.91 and 0.93 eV off (root mean square). Half of the valence offsets were within 0.38 eV, but 19 missed by over 1 eV, and the worst by 3.9 eV. Sorted afterwards, those with a face that is said to be made neutral by a partly filled plane, or with a warning of a field, did no better than predicting no change, and those with a gap of over 6 eV were about 1.2 eV off. The work and the dipole are unchecked. About a fifth of the library was added after this comparison: most of its magnets, ordered alloys and semimetals, every crystal of over 24 atoms, and those with Pr, Nd or a noble gas.", "properties": {"valence offset": {"bar": "missed, with a mean error in a change of 0.92 eV, against a bar of 0.35 and 1.76 for predicting no change", "least_change_taken_as_resolved": "0.95 eV"}, "conduction offset": {"bar": "missed, with a mean error in a change of 0.70 eV, against a bar of 0.35 and 1.42 for predicting no change", "least_change_taken_as_resolved": "0.95 eV"}}}, "known_limit": "Our DFT code often warns that a k-mesh, which is shifted off Γ, lacks the crystal's symmetry. For 107 bulk crystals with that warning, the HSE06 gaps were within 0.1 eV of VASP's. Its effect on the slabs is untested.", "warnings": ["Spin–orbit coupling may close or invert GeTe's gap, which these edges don't allow for, so they may be out by a few tenths of an eV.", "Nothing tests how far the two crystals would react in time, or whether this interface could be grown. Other faces, endings or oxygen contents can give very different values."], "caution": "Some of these results are doubtful; see the notes after them.", "substrate": {"formula": "GeTe", "space_group": "Fm-3m", "lattice_lengths_A": [5.945, 5.945, 5.945], "face": "(100)", "cells_in_the_ending": 1, "outer_planes_before_relaxing": "GeTe, GeTe at 3.0 Å", "on_the_relaxed_bare_face": "each element's outermost atom lies at a depth of 0.0 Å for Te and 0.2 Å for Ge", "hse06_gap_eV": 0.28, "r2scan_rvv10_gap_without_spin_orbit_coupling_eV": 0.12, "spin_orbit_coupling_included": true, "bare_ionisation_energy_eV": 4.33, "bare_electron_affinity_eV": 4.04}, "film": {"formula": "Ag2BaGeS4", "space_group": "I-42m", "lattice_lengths_A": [6.813, 6.813, 8.001], "face": "(001)", "cells_in_the_ending": 1, "outer_planes_before_relaxing": "Ag, S₂ at 0.7 Å, BaGe at 2.0 Å (the cut goes through a plane of Ag₂, and leaves it partly filled, with Ag)", "on_the_relaxed_bare_face": "each element's outermost atom lies at a depth of 0.0 Å for S, 0.1 Å for Ag, 1.2 Å for Ge and 1.5 Å for Ba", "note": "The lattice lengths are the unstrained crystal's, and the bare levels the strained film's.", "hse06_gap_eV": 1.63, "r2scan_rvv10_gap_without_spin_orbit_coupling_eV": 0.98, "spin_orbit_coupling_included": true, "bare_ionisation_energy_eV": 5.48, "bare_electron_affinity_eV": 3.86}, "fit": "2 cells of Ag₂BaGeS₄(001) on 5 of GeTe(100), with [1-10] along [01-3], in 88.3 Å² and 176 atoms; the film is strained by −2.4% and −2.4% in the plane and +3.8% along its normal", "values": {"valence_offset_eV": -0.88, "conduction_offset_eV": 0.46, "work_of_separation_J_per_m2": 0.35, "shortest_distance_across_A": 3.0, "interface_dipole_eV": 0.28, "alignment": "straddling (type I), with the lower conduction edge in GeTe and the higher valence edge in GeTe"}, "standard_errors": {}, "definitions": {"valence_offset_eV": "The film's valence edge less the substrate's.", "conduction_offset_eV": "The film's conduction edge less the substrate's.", "work_of_separation_J_per_m2": "The energy to part the interface into two relaxed slabs, with the film still strained.", "shortest_distance_across_A": "The shortest distance between an atom of the substrate and one of the film.", "interface_dipole_eV": "How far joining raises the film's levels against the substrate's, from where a common vacuum level puts them."}, "search": ["the learned potential PET-MAD, with D3's dispersion, relaxed 32 placings, and has a work of separation of 0.33 J/m² for this one", "GeTe ends, before relaxing and in one cell of its face, in GeTe, GeTe at 3.0 Å", "Ag₂BaGeS₄ ends, before relaxing and in one cell of its face, in Ag, S₂ at 0.7 Å, BaGe at 2.0 Å (the cut goes through a plane of Ag₂, and leaves it partly filled, with Ag)"], "other_endings": [], "bonding": "shortest distance across 3.00 Å (Ag–Te, the film's atom first); contacts within 1.17 times their covalent radii and 0.7 Å of both atoms' shortest: Ag–Te 2.3 per nm² at 3.00–3.25 Å, Ag–Ge 1.1 per nm² at 3.03 Å", "structure": {"cell_A": [[4.204, 8.407, 0.0], [-8.407, 4.204, 0.0], [0.0, 0.0, 60.48]], "symbols": "Ge Te Ge Te Ge Te Ge Te Ge Te Ge Te Ge Te Ge Te Ge Te Ge Te Ge Te Ge Te Ge Te Ge Te Ge Te Ge Te Ge Te Ge Te Ge Te Ge Te Ge Te Ge Te Ge Te Ge Te Ge Te Ge Te Ge Te Ge Te Ge Te Ge Te Ge Te Ge Te Ge Te Ge Te Ge Te Ge Te Ge Te Ge Te Ge Te Ge Te Ag S S Ba Ge S S Ag Ag S S Ba Ge S S Ag Ag S S Ba Ge S S Ag Ag S S Ba Ge S S Ag Ag S S Ba Ge S S Ag Ag S S Ba Ge S S Ag Ag S S Ba Ge S S Ag Ag S S Ba Ge S S Ag Ag S S Ba Ge S S Ag Ag S S Ba Ge S S Ag Ag S S Ba Ge S S Ag Ag S S Ba Ge S S Ag", "substrate_atoms": 80, "positions_from_the_learned_potential_A": [[-2.1, 6.47, 6.75], [-4.2, 4.08, 6.58], [-4.21, 4.3, 9.41], [-2.1, 6.2, 9.53], [-2.1, 6.31, 12.55], [-4.2, 4.2, 12.55], [-4.2, 4.2, 15.53], [-2.1, 6.31, 15.53], [-2.1, 6.31, 18.5], [-4.2, 4.2, 18.5], [-4.2, 4.2, 21.47], [-2.1, 6.31, 21.47], [-2.22, 6.32, 24.53], [-4.11, 4.2, 24.51], [-4.39, 4.17, 27.32], [-1.99, 6.34, 27.38], [-2.1, 10.68, 6.75], [-4.2, 8.29, 6.58], [-4.21, 8.5, 9.41], [-2.1, 10.41, 9.53], [-2.1, 10.51, 12.55], [-4.2, 8.41, 12.55], [-4.2, 8.41, 15.53], [-2.1, 10.51, 15.53], [-2.1, 10.51, 18.5], [-4.2, 8.41, 18.5], [-4.2, 8.41, 21.47], [-2.1, 10.51, 21.47], [-2.2, 10.48, 24.58], [-4.12, 8.4, 24.54], [-4.44, 8.34, 27.47], [-2.02, 10.52, 27.35], [-6.3, 6.47, 6.75], [-4.2, 12.49, 6.58], [-0.0, 0.09, 9.41], [-6.3, 6.2, 9.53], [-6.31, 6.31, 12.55], [0.0, 0.0, 12.55], [0.0, 0.0, 15.53], [-6.31, 6.31, 15.53], [-6.31, 6.31, 18.5], [0.0, 0.0, 18.5], [0.0, 0.0, 21.47], [-6.31, 6.31, 21.47], [-6.42, 6.29, 24.58], [-8.32, 4.18, 24.52], [4.01, 8.39, 27.35], [-6.27, 6.24, 27.4], [2.1, 6.47, 6.75], [0.0, 4.08, 6.58], [-0.0, 4.3, 9.41], [2.1, 6.2, 9.53], [2.1, 6.31, 12.55], [0.0, 4.2, 12.55], [0.0, 4.2, 15.53], [2.1, 6.31, 15.53], [2.1, 6.31, 18.5], [0.0, 4.2, 18.5], [0.0, 4.2, 21.47], [2.1, 6.31, 21.47], [1.99, 6.28, 24.59], [0.08, 4.2, 24.51], [-0.2, 4.17, 27.35], [2.16, 6.29, 27.53], [-2.1, 2.27, 6.75], [0.0, 8.29, 6.58], [-0.0, 8.5, 9.41], [-2.1, 2.0, 9.53], [-2.1, 2.1, 12.55], [0.0, 8.41, 12.55], [0.0, 8.41, 15.53], [-2.1, 2.1, 15.53], [-2.1, 2.1, 18.5], [0.0, 8.41, 18.5], [0.0, 8.41, 21.47], [-2.1, 2.1, 21.47], [-2.18, 2.09, 24.56], [0.1, 8.4, 24.49], [-0.15, 8.44, 27.28], [-2.02, 2.1, 27.32], [-0.93, 9.91, 53.85], [1.77, 5.9, 53.9], [-1.53, 7.62, 53.9], [-4.09, 8.85, 52.38], [0.12, 6.76, 52.7], [-5.38, 6.21, 51.32], [-2.81, 11.49, 51.35], [-3.04, 5.7, 50.48], [1.16, 3.6, 50.6], [-2.47, 8.06, 49.64], [2.69, 5.45, 49.64], [0.1, 6.75, 48.39], [-4.1, 8.85, 48.39], [-3.3, 10.46, 47.11], [-4.9, 7.24, 47.12], [-0.95, 9.9, 46.31], [-3.05, 5.7, 46.32], [1.72, 5.95, 45.51], [-1.5, 7.55, 45.51], [-4.1, 8.85, 44.24], [0.11, 6.75, 44.24], [-5.4, 6.26, 42.96], [-2.8, 11.44, 42.97], [-3.05, 5.7, 42.16], [-0.95, 9.9, 42.16], [-2.49, 8.05, 41.36], [2.7, 5.45, 41.36], [0.1, 6.75, 40.09], [-4.1, 8.85, 40.09], [-3.3, 10.46, 38.81], [-4.9, 7.24, 38.82], [-0.95, 9.9, 38.01], [-3.05, 5.7, 38.01], [1.72, 5.95, 37.21], [-1.5, 7.55, 37.21], [-4.1, 8.85, 35.94], [0.11, 6.75, 35.93], [-5.38, 6.26, 34.68], [-2.81, 11.45, 34.66], [-3.05, 5.68, 33.73], [-0.93, 9.92, 33.86], [-2.48, 8.06, 33.02], [-5.7, 9.61, 33.02], [0.11, 6.69, 31.93], [-4.06, 8.89, 31.71], [-3.23, 10.59, 30.59], [-4.86, 7.3, 30.39], [-3.03, 5.73, 30.13], [1.17, 3.61, 53.85], [-4.54, 3.8, 53.9], [0.58, 1.32, 53.9], [-1.99, 2.54, 52.38], [-6.19, 4.65, 52.7], [0.93, 8.31, 51.32], [-0.71, 5.18, 51.35], [3.27, 7.8, 50.48], [-0.94, 9.91, 50.6], [-0.37, 1.75, 49.64], [-3.62, 3.35, 49.64], [-6.2, 4.65, 48.39], [-2.0, 2.54, 48.39], [-1.2, 4.15, 47.11], [1.4, 9.34, 47.12], [1.15, 3.6, 46.31], [3.26, 7.8, 46.32], [-4.59, 3.84, 45.51], [0.6, 1.25, 45.51], [-2.0, 2.54, 44.24], [-6.2, 4.65, 44.24], [0.91, 8.36, 42.96], [-0.7, 5.14, 42.97], [3.26, 7.8, 42.16], [1.16, 3.6, 42.16], [-0.39, 1.74, 41.36], [-3.6, 3.35, 41.36], [-6.2, 4.65, 40.09], [-2.0, 2.54, 40.09], [-1.2, 4.15, 38.81], [1.4, 9.34, 38.82], [1.15, 3.6, 38.01], [3.26, 7.8, 38.01], [-4.59, 3.84, 37.21], [0.6, 1.25, 37.21], [-2.0, 2.54, 35.94], [-6.2, 4.65, 35.93], [0.92, 8.35, 34.66], [-0.72, 5.13, 34.68], [3.26, 7.79, 33.74], [1.14, 3.58, 33.88], [-0.41, 1.77, 32.99], [-3.62, 3.33, 32.94], [-6.2, 4.74, 31.89], [-2.02, 2.51, 31.64], [-1.19, 4.18, 30.43], [1.35, 9.21, 30.51], [3.24, 7.75, 30.17]], "relaxed_positions_A": [[-2.1, 6.47, 6.75], [-4.2, 4.08, 6.58], [-4.21, 4.3, 9.41], [-2.1, 6.2, 9.53], [-2.1, 6.31, 12.55], [-4.2, 4.2, 12.55], [-4.2, 4.2, 15.53], [-2.1, 6.31, 15.53], [-2.1, 6.31, 18.5], [-4.2, 4.2, 18.5], [-4.2, 4.2, 21.47], [-2.1, 6.31, 21.47], [-2.22, 6.32, 24.54], [-4.15, 4.2, 24.51], [-4.38, 4.19, 27.3], [-2.0, 6.34, 27.42], [-2.1, 10.68, 6.75], [-4.2, 8.29, 6.58], [-4.21, 8.5, 9.41], [-2.1, 10.41, 9.53], [-2.1, 10.51, 12.55], [-4.2, 8.41, 12.55], [-4.2, 8.41, 15.53], [-2.1, 10.51, 15.53], [-2.1, 10.51, 18.5], [-4.2, 8.41, 18.5], [-4.2, 8.41, 21.47], [-2.1, 10.51, 21.47], [-2.2, 10.48, 24.6], [-4.17, 8.4, 24.57], [-4.42, 8.34, 27.44], [-2.03, 10.5, 27.39], [-6.3, 6.47, 6.75], [-4.2, 12.49, 6.58], [-0.0, 0.09, 9.41], [-6.3, 6.2, 9.53], [-6.31, 6.31, 12.55], [0.0, 0.0, 12.55], [0.0, 0.0, 15.53], [-6.31, 6.31, 15.53], [-6.31, 6.31, 18.5], [0.0, 0.0, 18.5], [0.0, 0.0, 21.47], [-6.31, 6.31, 21.47], [-6.42, 6.29, 24.6], [-8.37, 4.17, 24.53], [3.98, 8.4, 27.34], [-6.31, 6.24, 27.45], [2.1, 6.47, 6.75], [0.0, 4.08, 6.58], [-0.0, 4.3, 9.41], [2.1, 6.2, 9.53], [2.1, 6.31, 12.55], [0.0, 4.2, 12.55], [0.0, 4.2, 15.53], [2.1, 6.31, 15.53], [2.1, 6.31, 18.5], [0.0, 4.2, 18.5], [0.0, 4.2, 21.47], [2.1, 6.31, 21.47], [1.99, 6.28, 24.59], [0.04, 4.2, 24.5], [-0.19, 4.19, 27.32], [2.12, 6.25, 27.55], [-2.1, 2.27, 6.75], [0.0, 8.29, 6.58], [-0.0, 8.5, 9.41], [-2.1, 2.0, 9.53], [-2.1, 2.1, 12.55], [0.0, 8.41, 12.55], [0.0, 8.41, 15.53], [-2.1, 2.1, 15.53], [-2.1, 2.1, 18.5], [0.0, 8.41, 18.5], [0.0, 8.41, 21.47], [-2.1, 2.1, 21.47], [-2.18, 2.1, 24.58], [0.06, 8.4, 24.49], [-0.13, 8.46, 27.27], [-2.06, 2.1, 27.35], [-0.93, 9.91, 53.85], [1.76, 5.9, 53.9], [-1.53, 7.62, 53.9], [-4.09, 8.84, 52.38], [0.11, 6.75, 52.7], [-5.38, 6.21, 51.32], [-2.81, 11.49, 51.35], [-3.04, 5.7, 50.48], [1.16, 3.6, 50.6], [-2.47, 8.06, 49.64], [2.69, 5.45, 49.64], [0.1, 6.75, 48.39], [-4.1, 8.85, 48.39], [-3.3, 10.46, 47.11], [-4.91, 7.24, 47.12], [-0.95, 9.9, 46.31], [-3.05, 5.7, 46.32], [1.72, 5.94, 45.51], [-1.5, 7.55, 45.51], [-4.1, 8.85, 44.24], [0.11, 6.75, 44.24], [-5.4, 6.25, 42.96], [-2.8, 11.44, 42.97], [-3.05, 5.7, 42.16], [-0.95, 9.9, 42.16], [-2.49, 8.05, 41.36], [2.7, 5.45, 41.36], [0.1, 6.75, 40.09], [-4.1, 8.85, 40.09], [-3.3, 10.46, 38.81], [-4.91, 7.24, 38.81], [-0.95, 9.9, 38.01], [-3.05, 5.7, 38.01], [1.72, 5.94, 37.21], [-1.5, 7.55, 37.21], [-4.1, 8.85, 35.94], [0.11, 6.75, 35.93], [-5.38, 6.26, 34.68], [-2.81, 11.45, 34.65], [-3.05, 5.67, 33.68], [-0.94, 9.91, 33.88], [-2.48, 8.05, 33.04], [-5.69, 9.61, 33.04], [0.1, 6.67, 31.9], [-4.06, 8.89, 31.71], [-3.21, 10.59, 30.61], [-4.87, 7.31, 30.39], [-3.05, 5.73, 30.16], [1.17, 3.61, 53.85], [-4.54, 3.8, 53.9], [0.57, 1.32, 53.9], [-1.99, 2.54, 52.38], [-6.19, 4.65, 52.7], [0.92, 8.31, 51.32], [-0.71, 5.18, 51.35], [3.26, 7.8, 50.48], [-0.94, 9.91, 50.6], [-0.37, 1.75, 49.64], [-3.62, 3.34, 49.64], [-6.2, 4.64, 48.39], [-2.0, 2.54, 48.39], [-1.2, 4.15, 47.11], [1.4, 9.34, 47.12], [1.15, 3.6, 46.31], [3.26, 7.8, 46.32], [-4.59, 3.84, 45.51], [0.6, 1.25, 45.51], [-2.0, 2.54, 44.24], [-6.2, 4.64, 44.24], [0.9, 8.36, 42.96], [-0.7, 5.14, 42.97], [3.25, 7.8, 42.16], [1.16, 3.6, 42.16], [-0.39, 1.74, 41.36], [-3.6, 3.35, 41.36], [-6.2, 4.64, 40.09], [-2.0, 2.54, 40.09], [-1.2, 4.15, 38.81], [1.4, 9.34, 38.81], [1.15, 3.6, 38.01], [3.26, 7.8, 38.01], [-4.59, 3.84, 37.21], [0.6, 1.25, 37.21], [-2.0, 2.54, 35.94], [-6.2, 4.64, 35.93], [0.92, 8.35, 34.66], [-0.72, 5.13, 34.68], [3.26, 7.8, 33.71], [1.14, 3.58, 33.89], [-0.42, 1.77, 33.01], [-3.61, 3.32, 32.97], [-6.18, 4.76, 31.88], [-2.02, 2.51, 31.65], [-1.22, 4.16, 30.42], [1.35, 9.2, 30.52], [3.25, 7.74, 30.21]], "largest_force_eV_per_A": 0.049}, "notes_on_the_results": {"warnings": ["Ag₂BaGeS₄'s bare levels, and so the dipole, are those of its partly filled plane, and may be far from a real surface's. So may the line-up, where the crystals hardly bond."]}, "run_times": ["structure search with the learned potential PET-MAD and D3 (176 atoms): 290 s on 16 vCPUs (AMD EPYC).", "r²SCAN+rVV10 potentials and edges of a bulk crystal in our DFT code, 2 runs (2 to 8 atoms): 3 to 5 s each on 16 vCPUs (AMD EPYC).", "HSE06 band edges of a bulk crystal in our DFT code, 2 runs (2 to 8 atoms): 5 to 12 s each on 16 vCPUs (AMD EPYC).", "r²SCAN+rVV10 relaxation of a slab in our DFT code, 3 runs (80 to 176 atoms): 95 to 525 s each on 16 vCPUs (AMD EPYC, Intel Xeon).", "r²SCAN+rVV10 single point of a slab in our DFT code, 3 runs (80 to 176 atoms): 85 to 474 s each on 16 vCPUs (Intel Xeon)."]}